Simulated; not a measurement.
{"series": "Defects on a site of Zr in monoclinic ZrO2, at the charge +1", "what_changes": "the guest", "about": "These values are gathered from the members' own records, and the series may have further members that aren't given here. A pair of members is compared in the methods that have both. The methods disagree on it if two put it in opposite orders, each by more than any stated margin, and it's otherwise too close to tell if one is within that margin. Signs are counted likewise. A percentage is null where the mean size is within the margin. Agreement between methods doesn't show that they're right.", "quantities": [{"quantity": "the relaxation volume with the Fermi level tied to the conduction band's edge, in Å³", "methods_and_checks": ["Plane-wave PAW DFT, from supercells' stresses, with each method on its own lattice. Against measurements, and as a share of their mean size, HSE06 missed the volumes of 12 dopants in Si, Ge, GaAs and diamond by 20% on average, the pressure shifts of 16 levels in Si, Ge, GaAs and InP by 19%, and the traceless dipoles of 6 defects in Si and diamond by 26%, with every clear sign right. Most of those levels' shifts are largely the band's own. No other host was checked, and so no oxide or nitride."], "members": [{"member": "As on a site of Zr", "HSE06": -4.6, "DD-r²SCAN": -3.8, "r²SCAN": -3.5}, {"member": "Au on a site of Zr", "HSE06": -0.4, "DD-r²SCAN": 0.3, "r²SCAN": 0.7}, {"member": "Bi on a site of Zr", "HSE06": 2.4, "DD-r²SCAN": 1.7, "r²SCAN": 2.4}, {"member": "Ge on a site of Zr", "HSE06": -4.0, "DD-r²SCAN": -4.3, "r²SCAN": -4.8}, {"member": "Ir on a site of Zr", "HSE06": -1.7, "DD-r²SCAN": -0.9, "r²SCAN": -0.9}, {"member": "Mo on a site of Zr", "HSE06": -5.4, "DD-r²SCAN": -5.3, "r²SCAN": -5.2}, {"member": "Nb on a site of Zr", "HSE06": -4.5, "DD-r²SCAN": -4.7, "r²SCAN": -4.6}, {"member": "Os on a site of Zr", "HSE06": -2.2, "DD-r²SCAN": -1.5, "r²SCAN": -1.5}, {"member": "Pb on a site of Zr", "HSE06": 4.4, "DD-r²SCAN": 4.9, "HSEsol": 5.1}, {"member": "Pt on a site of Zr", "HSE06": -0.2, "DD-r²SCAN": 1.3, "r²SCAN": 0.3}, {"member": "Re on a site of Zr", "HSE06": -6.3, "DD-r²SCAN": -6.5, "r²SCAN": -6.4}, {"member": "Ru on a site of Zr", "HSE06": -3.1, "DD-r²SCAN": -2.5, "r²SCAN": -2.5}, {"member": "Sb on a site of Zr", "HSE06": -0.6, "DD-r²SCAN": -0.3, "r²SCAN": -0.4}, {"member": "Si on a site of Zr", "HSE06": 5.2, "DD-r²SCAN": 10.2, "r²SCAN": 9.5}, {"member": "Sn on a site of Zr", "HSE06": 0.5, "DD-r²SCAN": 0.6, "HSEsol": 1.0}, {"member": "Ta on a site of Zr", "HSE06": -4.4, "DD-r²SCAN": -4.8, "r²SCAN": -4.8}, {"member": "Tc on a site of Zr", "HSE06": -6.8, "DD-r²SCAN": -6.9, "r²SCAN": -6.7}, {"member": "W on a site of Zr", "HSE06": -5.3, "DD-r²SCAN": -5.3, "r²SCAN": -5.2}, {"member": "vanadium on a site of Zr", "HSE06": -3.4, "DD-r²SCAN": -3.0, "r²SCAN": -3.5}], "agreement": {"margin": 0.7, "all methods": {"on_each_member's_sign": {"agree": 15, "disagree": 0, "too_close_to_tell": 4}, "on_each_pair's_order": {"agree": 145, "disagree": 0, "too_close_to_tell": 26}}, "DD-r²SCAN against HSE06": {"on_each_member's_sign": {"agree": 15, "disagree": 0, "too_close_to_tell": 4}, "on_each_pair's_order": {"agree": 148, "disagree": 0, "too_close_to_tell": 23}, "mean_difference": 0.505, "mean_absolute_difference_as_percent_of_the_mean_size": 20.5, "mean_absolute_difference_in_changes_between_members_as_percent_of_their_mean_size": 26.8}, "r²SCAN against HSE06": {"on_each_member's_sign": {"agree": 14, "disagree": 0, "too_close_to_tell": 3}, "on_each_pair's_order": {"agree": 113, "disagree": 0, "too_close_to_tell": 23}, "mean_difference": 0.482, "mean_absolute_difference_as_percent_of_the_mean_size": 18.5, "mean_absolute_difference_in_changes_between_members_as_percent_of_their_mean_size": 28.4}, "HSEsol against HSE06": {"on_each_member's_sign": {"agree": 1, "disagree": 0, "too_close_to_tell": 1}, "on_each_pair's_order": {"agree": 1, "disagree": 0}, "mean_difference": 0.6, "mean_absolute_difference_as_percent_of_the_mean_size": 24.5, "mean_absolute_difference_in_changes_between_members_as_percent_of_their_mean_size": 5.1}}}]}